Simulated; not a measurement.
{"series": "Thermal ALD from MoF6 and CH3OH", "what_changes": "the film or its face", "about": "These values are gathered from the members' own records, and the series may have further members that aren't given here. A pair of members is compared in the methods that have both. The methods disagree on it if two put it in opposite orders, each by more than any stated margin, and it's otherwise too close to tell if one is within that margin. Signs are counted likewise. A percentage is null where the mean size is within the margin. Agreement between methods doesn't show that they're right.", "quantities": [{"quantity": "the width of the film's window of self-limited growth up to 400 °C, in K (25 for each temperature in it)", "methods_and_checks": ["Our own mean-field simulations of thermal ALD on one face of the film, every 25 °C from 50 to 650 °C, with rate constants from plane-wave DFT: rev-vdW-DF2's structures and vibrations, and each functional's single points. Doses are 10 Pa of the precursor for 2 s and 100 Pa of each co-reactant for 10 s. optB88-vdW is close kin to rev-vdW-DF2, and RPBE has no dispersion, which can give a molecule a false barrier to landing. The model has only the film's own surface and buries free carbon only where a quantity says so, so it can miss the decomposition that ends a real window. It assumes that by-products never return, so that an uphill cycle can run, that a dose of Si or B limits itself, and that just one layer of a compound film can react in a cycle, and mixes freely. It also assumes that H and a co-reactant's own species don't crowd the precursor's, though in DFT's layers they do. Many windows rest on that, so a note gives rev-vdW-DF2's value with shared crowding where it differs. Each cycle has its own list of steps, whose choice can change a carbon-bearing precursor's growth hundreds of times, and decide whether there is any. A full layer can jam, since a step's products need their whole size in it, which can give a false lack of growth. Growth can be very sensitive to those sizes: making one residue 7% smaller cut one cycle's a hundredfold, and giving fragments that differ only in H their own sizes, in place of one, moved some onsets by over 200 K, in several functionals alike. Growth counts as the film's where it's near its composition, the precursor doesn't go on depositing with its residues, and no one foreign solid stays favoured, with over one atom a nm² of its foreign elements on the face, through all the doses (in unlimited growth, the precursor's) of the last cycle, or of most of the last ones where they swing. One usually is after some dose, so a real film may be impure. Growth doesn't count as self-limited where a longer dose of the precursor, or of a co-reactant with Al or Zn, was found to raise the deposit steeply, to several layers. All four functionals put every checked deposition from a halide, a carbonyl or RuO4 too far uphill, by about half of its enthalpy's mean size, so a lack of growth, or etching, may be false even where they agree. This model missed our pass mark against published processes (70% of each outcome right, and temperatures within 50 K, better than guessing their median and 75% in order). So did an earlier version, whose cases guided its changes. It ran at its own doses, on flat faces, and is fitted to no case, but wasn't built blind to any. Growth counted, self-limited or not, at any temperature that the paper tried, unless one foreign solid stayed favoured. The figures are rev-vdW-DF2's. Its new cases are too few for a pass. Of 6 processes that grew the metal, it grew it in 3, but all of those are just old cases with one more dose. In 6 that grew an oxide or a nitride, it grew no metal, but nothing else either. For 7 precursors, its temperatures of decomposition were a mean 219 K from the published ones (42% of the absolute temperature; +162 K with its sign), or 120 K (23%; +40 K) if their carbon can become graphite, against 85 K for guessing their median. Many of the published ones are only upper bounds, and one is disputed. On the old cases, which are no test of the changes, it grew the metal in 19 of the 24 that did (RPBE in 4, and rev-vdW-DF2 in 2 if every adsorbate crowds every other), and wrongly in 3 of the 11 that didn't. It was off by 78 K (16%; +58 K) in 18 lowest reported temperatures of growth, against 47 K for guessing, and by 267 K (50%; +255 K) in 8 of decomposition, or 126 K (24%; +37 K) with graphite, against 86 K. Temperatures outside 50 to 650 °C count as those ends, and without graphite 9 of the 15 precursors didn't decompose below 650 °C. Most of the processes that grew the metal burn the ligands of Ru, Rh or Ir, and none confirms the model's growth from a chloride, or of a silicide or an aluminide. The model also missed our pass mark on published processes for Co, Cu, Ni, Pt, W and four nitrides, with no silicide or aluminide among them. They were listed beforehand, but the model was then changed after runs on closely related cycles, and a few weren't calculated. In rev-vdW-DF2 it grew the metal in 13 of 15 that did (7 if every adsorbate crowds every other, and 4 in RPBE), though two of those were only a Cu precursor's own decomposition. The count stayed at 13 until more of nitrogen's steps were added, which made it 14, but that came after these results had been seen, so the gain is no test. It grew the metal in just 2 of 12 more that had been set aside as poorer tests. It grew a conducting nitride in 2 of 10 that did, and only from 450 °C. Of 28 that gave an oxide, another nitride or nothing, it wrongly grew the conductor in 11 (4 with that crowding), and nothing in 14. With O₂ or O₃ as the only co-reactant, all 12 processes of Co, Cu, Ni and W really gave oxides, but it gave the metal in 7. It was off by a mean 122 K (23% of the absolute temperature; +89 K with its sign) in 11 lowest reported temperatures of growth, most of all on the nitrides, against 79 K for guessing their median. In 11 temperatures of decomposition, many only bounds and none on Cu or Ni, it was off by 264 K (51%; +264 K), or 135 K (26%; +84 K) with graphite, against 66 K. Those figures count as 650 °C the 2 that didn't grow below that, and the 7 that didn't decompose (1 with graphite)."], "members": [{"member": "Mo(110)", "rev-vdW-DF2": 0.0, "r²SCAN+rVV10": 0.0, "optB88-vdW": 0.0, "RPBE": 0.0}, {"member": "Mo(111)", "note": "At 250 °C in r²SCAN+rVV10; 250 °C in optB88-vdW the cycles don't settle, but swing, and their mean is given. Such swings need the model's uniform layer, and may not be real. Near or below the simulated amounts of F*, DFT's layers rebuild the face or react, so their saturation is unsure, and a real face may go on reacting.", "rev-vdW-DF2": 0.0, "r²SCAN+rVV10": 0.0, "optB88-vdW": 0.0, "RPBE": 0.0}, {"member": "Mo(321)", "note": "In the model all sites are alike, and each fragment and top has the best place that was found, so on this face every site can act as the step's edge, and the terraces have no paths of their own. Up to 400 °C the film is etched as MoF5 in only some functionals (250 to 375 °C in RPBE), so that may be their error. Up to 400 °C the film is etched as MoF4 in only some functionals (400 °C in RPBE), so that may be their error.", "rev-vdW-DF2": 0.0, "r²SCAN+rVV10": 0.0, "optB88-vdW": 0.0, "RPBE": 0.0}], "agreement": {"margin": 25.0, "all methods but RPBE": {"on_each_member's_sign": {"agree": 0, "disagree": 0, "too_close_to_tell": 3}, "on_each_pair's_order": {"agree": 0, "disagree": 0, "too_close_to_tell": 3}}, "all methods": {"on_each_member's_sign": {"agree": 0, "disagree": 0, "too_close_to_tell": 3}, "on_each_pair's_order": {"agree": 0, "disagree": 0, "too_close_to_tell": 3}}, "r²SCAN+rVV10 against rev-vdW-DF2": {"on_each_member's_sign": {"agree": 0, "disagree": 0, "too_close_to_tell": 3}, "on_each_pair's_order": {"agree": 0, "disagree": 0, "too_close_to_tell": 3}, "mean_difference": 0.0, "mean_absolute_difference_as_percent_of_the_mean_size": null, "mean_absolute_difference_in_changes_between_members_as_percent_of_their_mean_size": null}, "optB88-vdW against rev-vdW-DF2": {"on_each_member's_sign": {"agree": 0, "disagree": 0, "too_close_to_tell": 3}, "on_each_pair's_order": {"agree": 0, "disagree": 0, "too_close_to_tell": 3}, "mean_difference": 0.0, "mean_absolute_difference_as_percent_of_the_mean_size": null, "mean_absolute_difference_in_changes_between_members_as_percent_of_their_mean_size": null}, "RPBE against rev-vdW-DF2": {"on_each_member's_sign": {"agree": 0, "disagree": 0, "too_close_to_tell": 3}, "on_each_pair's_order": {"agree": 0, "disagree": 0, "too_close_to_tell": 3}, "mean_difference": 0.0, "mean_absolute_difference_as_percent_of_the_mean_size": null, "mean_absolute_difference_in_changes_between_members_as_percent_of_their_mean_size": null}}}]}